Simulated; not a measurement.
{"formula": "CsRaPSe4", "space_group": "P2_1/m", "property": "orbital make-up of the electronic states", "method": {"name": "r²SCAN+rVV10, with Löwdin's projections of the states", "program": "our DFT code", "known_error": "In our tests on 61 crystals, our DFT code and VASP agreed within 0.05 eV on a centre and 1 point on a share nine times in ten, but another choice of orbitals often changes a share by 10 to 60% of itself, and typically moves a centre by 0.1 eV, or by 0.3 for an early metal's d and 0.7 for a metal's p."}, "notes": ["Our DFT code projects the states on free atoms' orbitals, made orthogonal by Löwdin's method, and our own script averages over energy, so counts and shares are approximate.", "A shell's centre is the mean energy of the middle 80% of its filled states, over all its element's atoms, and its marks are the means around their 10% and 90% points. Its count includes its share of the bonds, so a formally empty shell has one too.", "Energies are from the valence-band top, and states are counted down to −17 eV. A shell may have gaps between its marks, so its centre is a mean and needn't be a level. Weight in a distant band can pull a mark far out, and the centre too.", "The shares of the highest filled and the lowest empty state are means over any states that are degenerate with them. Those within 0.3 eV can differ, since a flatter band nearby can outweigh that state.", "The empty d shell of Ra is projected on for the shares, and not for the counts.", "The empty d shell of Cs isn't projected on, so the other atoms' shares take in part of that weight.", "The d shell of Ra is wide enough to take in part of the neighbours' states, so its weight in the filled states can be too high.", "These states are calculated without spin–orbit coupling, which would split Cs 5p and Se 4p.", "The remaining notes are on the crystal's structure and ground state.", "Nearly all the compounds of Ra from which the hull is built are copies of like elements' compounds, so a missing competing phase is likelier than usual.", "The gap in r²SCAN+rVV10 is typically 20 to 30% too narrow, by our tests."], "caution": "Some of these results are doubtful; see the notes after them.", "values": {"filled_shells": {"Cs 5p": {"electrons_per_atom": 6.0, "centre_eV": -7.86, "lower_mark_eV": -8.1, "upper_mark_eV": -7.7}, "P 3p": {"electrons_per_atom": 3.0, "centre_eV": null, "lower_mark_eV": null, "upper_mark_eV": -4.2}, "Se 4p": {"electrons_per_atom": 4.8, "centre_eV": -1.75, "lower_mark_eV": -5.2, "upper_mark_eV": -0.4}}, "shares_within_0.3_eV_of_the_valence_band_top_percent": {"Se 4p": 95, "Ra 6d": 3, "the rest": 2}, "shares_within_0.3_eV_of_the_conduction_band_bottom_percent": {"Se 4p": 50, "Ra 6d": 7, "P 3p": 1, "the rest": 41}, "shares_of_the_highest_filled_state_percent": {"Se 4p": 98, "Ra 6d": 1, "the rest": 2}, "shares_of_the_lowest_empty_state_percent": {"Se 4p": 49, "Ra 6d": 9, "the rest": 42}}, "structure": {"cell": {"a": 6.929, "b": 7.202, "c": 10.021, "beta": 109.18}, "sites": [["Cs", "2e", 0.1708, 0.25, 0.4094], ["Ra", "2e", 0.2798, 0.25, 0.9673], ["P", "2e", 0.6639, 0.25, 0.7843], ["Se", "2e", 0.8178, 0.25, 0.0201], ["Se", "2e", 0.8828, 0.25, 0.6693], ["Se", "4f", 0.4696, 0.0007, 0.7341]], "relaxed_in": "r²SCAN+rVV10", "starting_structure": "a guess, made by putting other elements into another crystal's structure, with its cell estimated from like compounds, by learned potentials and a fit to DFT's volumes"}, "ground_state": {"method": "r²SCAN+rVV10", "program": "our DFT code", "energy_above_hull_meV_per_atom": 0, "magnetic_order": "none"}, "notes_on_the_results": {"notes": ["Part of P 3p lies far down, among the s bands, which pull its lower mark down to −12.6 eV, and can pull its centre too, which comes out at −6.43 eV, so neither is given as a value.", "The highest energy at which Cs 5p holds most of the states is −7.57 eV, and the next band begins 2.75 eV above that.", "The rest of the states lies in shells that aren't named, such as most elements' outer s, or in no orbital, as between the atoms. At the conduction-band bottom it is so large that the named shells are a poor description. Most metals' empty p shells aren't projected on, so their neighbours' counts and shares take in part of that weight."]}, "run_times": {"this_property": ["Our DFT code, r²SCAN+rVV10 single point with density of states, 2 runs (14 atoms, 48 k-points, 432-point k-mesh for the density of states): 73 s to 1.8 min each on 16 vCPUs (Intel Xeon).", "Of these, the runs added for the analysis of the shells (methods run: r²SCAN+rVV10) used 28 vCPU-minutes.", "Of these, the runs added for the analysis of the band edges (methods run: r²SCAN+rVV10) used 19 vCPU-minutes.", "A calculation may also rest on runs that weren't added for it."]}}